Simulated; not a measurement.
{"title": "A molecule breaks one of a surface atom's bonds (the etchant: HF; the proton's relay: none; the surface: Ge(111), with one Cl on each top Ge atom; the site: 1; the bond: to *Ge (a back bond); the atom's end groups: Cl₃; the atom's bonds to the solid: 1; the earlier steps: 2 × Cl₂)", "sort": "a molecule breaks one of a surface atom's bonds", "series": [{"series": "A molecule breaks one of a surface atom's bonds (the proton's relay: none; the surface: Ge(111), with one Cl on each top Ge atom; the site: 1; the bond: to *Ge (a back bond); the atom's end groups: Cl₃; the atom's bonds to the solid: 1; the earlier steps: 2 × Cl₂)", "what_changes": "the etchant", "here": "HF"}, {"series": "A molecule breaks one of a surface atom's bonds (the etchant: HF; the proton's relay: none; the atom's end groups: Cl₃; the atom's bonds to the solid: 1; the earlier steps: 2 × Cl₂; the kind of bond: one to the solid)", "what_changes": "the surface and its site", "here": "Ge(111), with one Cl on each top Ge atom; site 1; (*Ge)GeCl₃; bond to *Ge (a back bond)"}, {"series": "A molecule breaks one of a surface atom's bonds (the etchant: HF; the proton's relay: none; the surface: Ge(111), with one Cl on each top Ge atom; the site: 1; the atom's end groups at first: Cl; the kind of bond: one to the solid; the earlier steps' gas: Cl₂)", "what_changes": "the number of earlier steps on that atom", "here": "2, (*Ge)GeCl₃, bond to *Ge (a back bond)"}], "method": "The structures were to be converged with r²SCAN+rVV10 on a slab, in VASP 6.6.1, after any search for them with a learned potential.", "no_result": "The step wasn't searched, since the product of the earlier step (*Ge)₃GeCl + Cl₂(g) → (*Ge)₂GeCl₂ + *GeCl rearranged as it relaxed. ", "run_times": ["search for the lowest product with the learned potential PET-MAD and D3(BJ), 2 runs (74 atoms): 146 to 194 s each on 16 vCPUs (Intel Xeon).", "r²SCAN+rVV10 relaxation in VASP, with the learned potential PET-MAD choosing the steps, 3 runs (72 to 74 atoms): 608 to 1,222 s each on 16 vCPUs (AMD EPYC, Intel Xeon).", "r²SCAN+rVV10 single point in VASP, after a rough start in RPBE, 3 runs (72 to 74 atoms): 305 to 633 s each on 32 vCPUs (AMD EPYC).", "r²SCAN+rVV10 relaxation of a molecule in VASP, with the learned potential PET-MAD choosing the steps (2 atoms): 92 s on 8 vCPUs (AMD EPYC).", "r²SCAN+rVV10 single point of a molecule in VASP, after a rough start in RPBE (2 atoms): 130 s on 8 vCPUs (AMD EPYC)."]}